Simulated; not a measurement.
{"formula": "FrH2AsO4", "space_group": "Fdd2", "property": "effective masses", "method": {"name": "r²SCAN without spin–orbit coupling or phonons, as the bare bands' conductivity masses, averaged over each edge's carriers at 300 K", "program": "The DFT code and BoltzTraP2 26.3.1"}, "notes": ["A carrier's mass is the harmonic mean over directions.", "The distance to the next band is the least at one k-point, among the states within 0.1 eV of the edge.", "A density-of-states mass gives the effective density of states at 300 K, and can lie under the conductivity mass where a band isn't parabolic.", "Spin–orbit coupling on its heavy atoms can change the masses markedly.", "The remaining notes are on the crystal's structure and ground state.", "Nearly all the compounds of Fr from which the hull is built are copies of like elements' compounds, so a missing competing phase is likelier than usual.", "The gap in r²SCAN is typically 20 to 30% too narrow, by our tests."], "caution": "Some of these results are doubtful; see the notes after them.", "structure": {"cell": {"a": 11.194, "b": 11.837, "c": 8.066}, "sites": [["Fr", "8a", 0, 0, 0], ["H", "16b", 0.073, 0.2067, 0.6346], ["As", "8a", 0, 0, 0.5195], ["O", "16b", 0.0247, 0.3831, 0.1279], ["O", "16b", 0.1196, 0.0242, 0.3871]], "relaxed_in": "r²SCAN", "starting_structure": "a guess, made by putting other elements into another crystal's structure, with its cell estimated from like compounds, by learned potentials and a fit to DFT's volumes"}, "values": {"electron_mass_mₑ": 0.45, "electron_masses_by_direction_mₑ": {"along b": 0.43, "along a": 0.44, "along c": 0.5}, "electron_density_of_states_mass_mₑ": 0.45, "effective_density_of_conduction_states_at_300_K_per_cm3": 7.5e+18, "conduction_bottom_at": "Γ", "distance_to_the_next_conduction_band_eV": 2.3, "hole_mass_mₑ": 10, "hole_masses_by_direction_mₑ": {"along b": 7.2, "along c": 9.9, "along a": 21}, "hole_density_of_states_mass_mₑ": 8.0, "effective_density_of_valence_states_at_300_K_per_cm3": 5.6e+20, "valence_top_at": "Γ", "distance_to_the_next_valence_band_eV": 0.0}, "ground_state": {"method": "r²SCAN", "program": "dft", "energy_above_hull_meV_per_atom": 0, "magnetic_order": "none"}, "notes_on_the_results": {"on_the_method": {"known_error": "We have no test on bands as narrow as its holes', whose masses depend strongly on the functional, and whose real carriers often hop as small polarons, while in our tests the electrons' masses of 12 semiconductors were 8% off HSE06's."}}, "run_times": {"this_property": ["r²SCAN single point with band energies, 2 runs (16 atoms, 32 k-points): 49 s (bands at 25 k-points) and 55 s (bands at 42 k-points) on 4 vCPUs (Intel Xeon).", "r²SCAN single point with band energies, 4 runs (16 atoms, 32 k-points): from 13 s (bands at 83 k-points) to 58 s (bands at 320 k-points) on 16 vCPUs, summing to 2.1 min.", "BoltzTraP2, band interpolation and Boltzmann transport (16 atoms, 7 bands, 249 irreducible k-points): 10 s on 4 vCPUs (AMD EPYC).", "Together these used 42 vCPU-minutes."]}}